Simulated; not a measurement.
{"material": "P4/mmm BaNb₄O₆(001) on I-42d CdSiAs₂(101)", "family": "metals on semiconductors and insulators", "design": {"substrate": "CdSiAs2", "film": "BaNb4O6", "fit": 1}, "method": "One abrupt interface between two stoichiometric slabs in vacuum, at 0 K, with the film strained to the substrate. Indices are on the axes of each space group's standard setting. Each crystal was relaxed beforehand in r²SCAN+rVV10 in VASP. The learned potential PET-MAD ranked its faces and endings, and with D3 chose the arrangement, and but for magnetic metals and some other magnets set the film's thinning and inner displacements and each slab's far face, which DFT holds as they are. r²SCAN+rVV10 in our DFT code (PAW, 480 eV, dipole correction) relaxed up to 6 Å on each side of the interface, and the same atoms of each slab alone, for up to three pairs of endings. The values are those of the pair with the highest work of separation less the cost of its two cuts, which is the potential's less what the bare slabs gain in DFT. Band edges are those of the unstrained bulk crystals in HSE06, plus any spin–orbit shift from r²SCAN in VASP, lined up by the atoms' potentials in each slab's middle, and followed to the interface along any field there.", "check_against_measurements": {"summary": "The barriers were compared with published measurements on 249 pairs, whatever face was measured and with a pair's two barriers related by its measured gap, and were 0.45 eV off for electrons and 0.53 for holes (root mean square), with the largest misses on wide gaps. Their differences between two substrates under one metal beat predicting none, though for electrons only narrowly without the gaps of over 5 eV, but those between two metals on one substrate didn't: they were 0.44 eV off against 0.38, though 70% of those measured at 0.2 eV or more had the right sign. The works were compared with those of 62 pairs, mostly from liquid drops on ceramics or glass and then raised by 28% (the median by which the solid metals' calculated surface energies exceed their liquids' measured surface tensions), and were 0.76 J/m² too high on average, most of all on nitrides, SiC and diamond, and their differences were worse than predicting none (1.04 against 0.54 J/m²). The dipole is unchecked. Where two metals' barriers were calculated to differ by 0.65 eV or more, the measured difference was typically a third of that, so a ranking of metals is the calculation's, and may not hold in real contacts. The 25 electron barriers that were calculated at 0.6 eV or less, with 1.5 eV or more for holes, were 0.5 eV too low on average. About a fifth of the library was added after this comparison: most of its magnets, ordered alloys and semimetals, every crystal of over 24 atoms, and those with Pr, Nd or a noble gas. Eleven electron barriers with those metals, seven of them Cr's, were then 0.77 eV off, or 0.43 without Cr on BN, which was 2.2 eV too low. Three more were stopped unfinished.", "properties": {"electron barrier": {"bar": "missed, with an error in a change of substrate of 0.63 eV, against a bar of 0.40 and 1.31 for predicting no change", "least_change_taken_as_resolved": "0.65 eV"}, "hole barrier": {"bar": "missed, with an error in a change of substrate of 0.80 eV, against a bar of 0.40 and 1.71 for predicting no change", "least_change_taken_as_resolved": "0.8 eV"}}, "failed": {"a barrier's change between two metals on one substrate": "an error of 0.44 eV, against a bar of 0.40 and 0.38 for predicting no change", "work of separation": "an error in a change of 1.04 J/m², against a bar of 0.45 and 0.54 for predicting no change"}}, "known_limit": "Against measurements of liquid metals on crystals with a gap, this method's works of separation did worse than predicting no change. They are those of ideal, clean faces, and can be many times the measured ones, above all on diamond, SiC and nitrides. Our DFT code often warns that a k-mesh, which is shifted off Γ, lacks the crystal's symmetry. For 107 bulk crystals with that warning, the HSE06 gaps were within 0.1 eV of VASP's. Its effect on the slabs is untested.", "warnings": ["Nothing tests how far the two crystals would react in time, or whether this interface could be grown. Other faces, endings or oxygen contents can give very different values."], "caution": "Some of these results are doubtful; see the notes after them.", "substrate": {"formula": "CdSiAs2", "space_group": "I-42d", "lattice_lengths_A": [5.9, 5.9, 10.918], "face": "(101)", "cells_in_the_ending": 2, "outer_planes_before_relaxing": "Cd, As at 0.6 Å, Cd at 1.3 Å, As₂ at 2.2 Å", "on_the_relaxed_bare_face": "each element's outermost atom lies at a depth of 0.0 Å for As, 0.5 Å for Cd and 2.1 Å for Si", "hse06_gap_eV": 1.45, "r2scan_rvv10_gap_without_spin_orbit_coupling_eV": 1.13, "spin_orbit_coupling_included": true, "bare_ionisation_energy_eV": 5.1, "bare_electron_affinity_eV": 3.65}, "film": {"formula": "BaNb4O6", "space_group": "P4/mmm", "lattice_lengths_A": [4.181, 4.181, 8.195], "face": "(001)", "cells_in_the_ending": 1, "outer_planes_before_relaxing": "BaO, NbO₂ at 2.0 Å", "on_the_relaxed_bare_face": "each element's outermost atom lies at a depth of 0.0 Å for O, 0.2 Å for Ba and 2.0 Å for Nb", "note": "The lattice lengths are the unstrained crystal's, and the bare levels the strained film's.", "bare_work_function_eV": 1.33}, "fit": "4 cells of BaNb₄O₆(001) on 2 of CdSiAs₂(101), with [110] along [010], in 73.2 Å² and 168 atoms; the film is strained by +5.0% and −0.2% in the plane and −1.6% along its normal", "values": {"electron_barrier_eV": 1.06, "hole_barrier_eV": 0.4, "work_of_separation_J_per_m2": 0.6, "shortest_distance_across_A": 2.3, "interface_dipole_eV": -3.38}, "standard_errors": {}, "definitions": {"electron_barrier_eV": "The substrate's conduction edge less the Fermi level.", "hole_barrier_eV": "The Fermi level less the substrate's valence edge.", "work_of_separation_J_per_m2": "The energy to part the interface into two relaxed slabs, with the film still strained.", "shortest_distance_across_A": "The shortest distance between an atom of the substrate and one of the film.", "interface_dipole_eV": "How far joining raises the film's levels against the substrate's, from where a common vacuum level puts them."}, "search": ["the learned potential PET-MAD, with D3's dispersion, relaxed 32 placings of 2 pairs of endings, and has a work of separation of 0.67 J/m² for this one", "CdSiAs₂(101) is made neutral by a partly filled outer plane, and ends, before relaxing and in 2 cells of its face, in Cd, As at 0.6 Å, Cd at 1.3 Å, As₂ at 2.2 Å", "BaNb₄O₆ ends, before relaxing and in one cell of its face, in BaO, NbO₂ at 2.0 Å"], "other_endings": ["in the same DFT with BaNb₄O₆ ending in NbO₂, Nb₂O at 2.1 Å, which ranks 0.14 J/m² behind: electron barrier 0.40 eV, hole barrier 1.05 eV, dipole −0.68 eV and work of separation 0.47 J/m², with a bare work function of 3.37 eV for BaNb₄O₆ and O–Cd nearest across (its joined cell's furthest atom, of Cd, moved 0.86 Å)"], "bonding": "shortest distance across 2.30 Å (O–Cd, the film's atom first); contacts within 1.17 times their covalent radii and 0.7 Å of both atoms' shortest: O–Cd 1.4 per nm² at 2.30 Å, Ba–As 5.5 per nm² at 3.20–3.72 Å, Ba–Cd 1.4 per nm² at 3.54 Å", "structure": {"cell_A": [[5.9, 0.0, 0.0], [0.0, 12.41, 0.0], [0.0, 0.0, 56.0]], "symbols": "Cd As Cd As As Si Si As As Si Si As As Cd Cd As As Cd Cd As As Si Si As As Si Si As As Cd Cd As As Cd Cd As As Si Si As As Si Si As As Cd Cd As As Cd Cd As As Si Si As As Si Si As As Cd Cd As As Cd Cd As As Si Si As As Si Si As As Cd As Cd O O Nb Nb Nb O Nb O O Ba O O O Nb Nb Nb O Nb O O Ba O O O Nb Nb Nb O Nb O O Ba O O O Nb Nb Nb O Nb O O Ba O O O Nb Nb Nb O Nb O O Ba O O O Nb Nb Nb O Nb O O Ba O O O Nb Nb Nb O Nb O O Ba O O O Nb Nb Nb O Nb O O Ba O", "substrate_atoms": 80, "positions_from_the_learned_potential_A": [[2.83, 5.12, 7.39], [0.9, 6.64, 6.92], [2.5, 8.33, 8.19], [1.25, 10.63, 8.48], [4.67, 3.94, 8.64], [2.62, 12.16, 9.56], [0.03, 5.95, 8.99], [4.63, 7.86, 9.68], [1.67, 1.82, 9.4], [5.86, 9.78, 10.28], [3.01, 3.57, 10.32], [4.48, 11.65, 10.8], [1.49, 5.36, 10.78], [0.1, 1.31, 11.53], [2.93, 7.39, 11.64], [1.22, 9.31, 12.24], [4.2, 3.09, 12.29], [2.95, 11.2, 12.91], [0.0, 4.99, 12.91], [1.48, 0.8, 13.77], [4.42, 7.01, 13.77], [2.95, 2.59, 14.2], [0.0, 8.8, 14.2], [4.66, 10.7, 14.85], [1.71, 4.5, 14.85], [0.0, 0.19, 15.5], [2.95, 6.4, 15.5], [4.42, 1.98, 15.94], [1.48, 8.19, 15.94], [0.0, 4.0, 16.8], [2.95, 10.2, 16.8], [1.24, 12.1, 17.45], [4.19, 5.9, 17.45], [2.95, 1.59, 18.1], [0.0, 7.8, 18.1], [1.48, 3.61, 18.96], [4.42, 9.81, 18.96], [2.95, 5.4, 19.39], [0.0, 11.6, 19.39], [4.66, 1.09, 20.04], [1.71, 7.3, 20.04], [0.0, 3.0, 20.69], [2.95, 9.2, 20.69], [4.42, 4.79, 21.13], [1.48, 10.99, 21.13], [0.0, 6.8, 21.99], [2.95, 0.6, 21.99], [1.24, 2.5, 22.64], [4.19, 8.7, 22.64], [2.95, 4.4, 23.29], [0.0, 10.6, 23.29], [1.48, 6.41, 24.15], [4.42, 0.21, 24.15], [2.95, 8.2, 24.59], [0.0, 2.0, 24.59], [4.66, 3.9, 25.23], [1.71, 10.1, 25.23], [0.0, 5.8, 25.88], [2.95, 12.01, 25.88], [4.42, 7.59, 26.32], [1.48, 1.38, 26.32], [0.0, 9.61, 27.18], [2.95, 3.4, 27.18], [1.28, 5.36, 27.81], [4.14, 11.44, 27.84], [3.07, 7.19, 28.68], [5.84, 0.94, 28.37], [1.38, 9.13, 29.35], [4.51, 3.05, 29.2], [2.91, 10.84, 29.82], [0.02, 4.91, 29.75], [4.66, 6.61, 30.77], [1.74, 0.48, 30.23], [0.15, 8.52, 31.33], [2.94, 2.46, 30.84], [4.25, 10.14, 31.67], [1.73, 4.44, 31.36], [5.45, 0.01, 31.53], [3.85, 1.73, 32.81], [5.69, 3.48, 32.71], [1.19, 11.45, 49.08], [1.19, 2.15, 49.08], [2.67, 0.6, 48.96], [1.19, 11.46, 47.05], [1.2, 2.14, 47.05], [5.62, 0.59, 46.96], [2.67, 0.59, 45.02], [1.19, 11.45, 44.92], [1.19, 2.15, 44.92], [5.62, 0.6, 43.0], [2.66, 0.59, 43.0], [1.19, 11.45, 41.05], [1.19, 2.15, 41.05], [2.67, 0.59, 40.95], [1.2, 11.49, 38.98], [1.17, 2.16, 38.94], [5.6, 0.6, 38.94], [2.66, 0.58, 36.9], [1.16, 11.39, 36.94], [1.2, 2.16, 36.82], [5.66, 0.39, 35.07], [2.46, 0.2, 35.05], [1.19, 5.25, 49.08], [1.19, 8.35, 49.08], [2.67, 6.8, 48.96], [1.19, 5.25, 47.05], [1.2, 8.34, 47.05], [5.62, 6.8, 46.96], [2.67, 6.8, 45.02], [1.19, 5.25, 44.92], [1.19, 8.35, 44.92], [5.62, 6.8, 43.0], [2.66, 6.8, 43.0], [1.19, 5.25, 41.05], [1.19, 8.35, 41.05], [2.67, 6.8, 40.95], [1.17, 5.24, 38.96], [1.19, 8.34, 38.97], [5.61, 6.8, 38.96], [2.67, 6.83, 36.91], [1.21, 5.29, 36.9], [1.19, 8.34, 36.85], [5.65, 6.92, 34.75], [2.63, 6.77, 34.97], [4.14, 2.14, 49.08], [4.14, 5.25, 49.08], [5.62, 3.7, 48.96], [4.14, 2.15, 47.05], [4.14, 5.24, 47.05], [2.67, 3.69, 46.96], [5.62, 3.7, 45.02], [4.14, 2.14, 44.92], [4.14, 5.25, 44.92], [2.67, 3.7, 43.0], [5.61, 3.69, 43.0], [4.14, 2.15, 41.05], [4.14, 5.25, 41.05], [5.62, 3.7, 40.95], [4.17, 2.2, 38.95], [4.17, 5.22, 38.95], [2.66, 3.69, 38.94], [5.62, 3.74, 36.91], [4.14, 2.13, 36.81], [4.13, 5.28, 36.87], [2.66, 3.97, 34.92], [5.71, 4.08, 34.89], [4.14, 8.35, 49.08], [4.14, 11.46, 49.08], [5.62, 9.91, 48.96], [4.14, 8.35, 47.05], [4.14, 11.45, 47.05], [2.67, 9.9, 46.96], [5.62, 9.9, 45.02], [4.14, 8.35, 44.92], [4.14, 11.45, 44.92], [2.67, 9.9, 43.0], [5.61, 9.9, 43.0], [4.14, 8.35, 41.05], [4.14, 11.45, 41.05], [5.62, 9.9, 40.95], [4.14, 8.36, 38.97], [4.13, 11.45, 38.97], [2.66, 9.9, 38.97], [5.61, 9.86, 36.94], [4.14, 8.34, 36.85], [4.16, 11.43, 36.88], [2.66, 9.91, 34.81], [5.63, 9.92, 35.0]], "relaxed_positions_A": [[2.83, 5.12, 7.39], [0.9, 6.64, 6.92], [2.5, 8.33, 8.19], [1.25, 10.63, 8.48], [4.67, 3.94, 8.64], [2.62, 12.16, 9.56], [0.03, 5.95, 8.99], [4.63, 7.86, 9.68], [1.67, 1.82, 9.4], [5.86, 9.78, 10.28], [3.01, 3.57, 10.32], [4.48, 11.65, 10.8], [1.49, 5.36, 10.78], [0.1, 1.31, 11.53], [2.93, 7.39, 11.64], [1.22, 9.31, 12.24], [4.2, 3.09, 12.29], [2.95, 11.2, 12.91], [0.0, 4.99, 12.91], [1.48, 0.8, 13.77], [4.42, 7.01, 13.77], [2.95, 2.59, 14.2], [0.0, 8.8, 14.2], [4.66, 10.7, 14.85], [1.71, 4.5, 14.85], [0.0, 0.19, 15.5], [2.95, 6.4, 15.5], [4.42, 1.98, 15.94], [1.48, 8.19, 15.94], [0.0, 4.0, 16.8], [2.95, 10.2, 16.8], [1.24, 12.1, 17.45], [4.19, 5.9, 17.45], [2.95, 1.59, 18.1], [0.0, 7.8, 18.1], [1.48, 3.61, 18.96], [4.42, 9.81, 18.96], [2.95, 5.4, 19.39], [0.0, 11.6, 19.39], [4.66, 1.09, 20.04], [1.71, 7.3, 20.04], [0.0, 3.0, 20.69], [2.95, 9.2, 20.69], [4.42, 4.79, 21.13], [1.48, 10.99, 21.13], [0.0, 6.8, 21.99], [2.95, 0.6, 21.99], [1.24, 2.5, 22.64], [4.19, 8.7, 22.64], [2.95, 4.4, 23.29], [0.0, 10.6, 23.29], [1.48, 6.41, 24.15], [4.42, 0.21, 24.15], [2.95, 8.2, 24.59], [0.0, 2.0, 24.59], [4.66, 3.9, 25.23], [1.71, 10.1, 25.23], [0.0, 5.8, 25.88], [2.95, 12.01, 25.88], [4.42, 7.59, 26.32], [1.48, 1.38, 26.32], [0.0, 9.61, 27.18], [2.95, 3.4, 27.18], [1.27, 5.37, 27.81], [4.15, 11.44, 27.86], [3.09, 7.17, 28.65], [5.85, 0.94, 28.38], [1.42, 9.13, 29.35], [4.53, 3.06, 29.2], [2.89, 10.9, 29.8], [0.04, 4.91, 29.76], [4.64, 6.58, 30.8], [1.73, 0.5, 30.29], [0.05, 8.55, 31.2], [2.95, 2.48, 30.84], [4.24, 10.16, 31.65], [1.77, 4.48, 31.35], [5.44, 0.04, 31.55], [3.87, 1.78, 32.82], [5.71, 3.5, 32.69], [1.2, 11.46, 49.1], [1.21, 2.16, 49.1], [2.69, 0.61, 48.97], [1.2, 11.47, 47.06], [1.21, 2.15, 47.06], [5.63, 0.6, 46.98], [2.68, 0.6, 45.04], [1.21, 11.46, 44.93], [1.21, 2.16, 44.93], [5.63, 0.61, 43.01], [2.68, 0.6, 43.01], [1.2, 11.46, 41.07], [1.21, 2.16, 41.07], [2.68, 0.6, 40.96], [1.22, 11.48, 39.0], [1.19, 2.18, 38.95], [5.63, 0.62, 38.95], [2.68, 0.57, 36.9], [1.18, 11.41, 36.95], [1.21, 2.16, 36.83], [5.68, 0.39, 35.06], [2.51, 0.2, 35.05], [1.2, 5.26, 49.1], [1.21, 8.36, 49.1], [2.69, 6.82, 48.97], [1.2, 5.26, 47.06], [1.21, 8.36, 47.06], [5.63, 6.81, 46.98], [2.68, 6.81, 45.04], [1.21, 5.26, 44.93], [1.21, 8.36, 44.93], [5.63, 6.81, 43.01], [2.68, 6.81, 43.01], [1.2, 5.26, 41.07], [1.21, 8.36, 41.07], [2.68, 6.81, 40.96], [1.18, 5.23, 38.98], [1.21, 8.35, 38.99], [5.63, 6.81, 38.98], [2.68, 6.85, 36.94], [1.22, 5.3, 36.91], [1.2, 8.35, 36.87], [5.66, 6.91, 34.8], [2.68, 6.83, 34.99], [4.15, 2.15, 49.1], [4.16, 5.26, 49.1], [5.64, 3.71, 48.97], [4.16, 2.16, 47.06], [4.16, 5.25, 47.06], [2.68, 3.71, 46.98], [5.63, 3.71, 45.04], [4.16, 2.15, 44.93], [4.16, 5.26, 44.93], [2.68, 3.71, 43.01], [5.63, 3.7, 43.01], [4.15, 2.16, 41.07], [4.16, 5.26, 41.07], [5.63, 3.71, 40.96], [4.17, 2.18, 38.96], [4.18, 5.23, 38.97], [2.68, 3.7, 38.96], [5.64, 3.76, 36.91], [4.14, 2.14, 36.83], [4.14, 5.28, 36.88], [2.67, 3.99, 34.93], [5.74, 4.06, 34.92], [4.15, 8.36, 49.1], [4.16, 11.47, 49.1], [5.64, 9.92, 48.97], [4.16, 8.37, 47.06], [4.16, 11.46, 47.06], [2.68, 9.91, 46.98], [5.63, 9.91, 45.04], [4.16, 8.36, 44.93], [4.16, 11.46, 44.93], [2.68, 9.92, 43.01], [5.63, 9.91, 43.01], [4.15, 8.36, 41.07], [4.16, 11.47, 41.07], [5.63, 9.91, 40.96], [4.15, 8.35, 38.99], [4.13, 11.48, 38.99], [2.68, 9.91, 38.98], [5.63, 9.88, 36.96], [4.16, 8.36, 36.87], [4.18, 11.44, 36.9], [2.67, 9.9, 34.82], [5.67, 9.92, 35.02]], "largest_force_eV_per_A": 0.057}, "notes_on_the_results": {"warnings": ["CdSiAs₂'s bare levels, and so the dipole, are those of its partly filled plane, and may be far from a real surface's. So may the line-up, where the crystals hardly bond."]}, "run_times": ["structure search with the learned potential PET-MAD and D3 (168 atoms): 497 s on 16 vCPUs (AMD EPYC).", "r²SCAN+rVV10 potentials and edges of a bulk crystal in our DFT code (8 atoms): 9 s on 16 vCPUs (Intel Xeon).", "HSE06 band edges of a bulk crystal in our DFT code (8 atoms): 12 s on 16 vCPUs (AMD EPYC).", "r²SCAN+rVV10 relaxation of a slab in our DFT code, 5 runs (80 to 168 atoms): 186 to 1,748 s each on 16 vCPUs (Intel Xeon).", "r²SCAN+rVV10 single point of a slab in our DFT code, 2 runs (168 atoms): 382 to 604 s each on 60 vCPUs (Intel Xeon).", "r²SCAN+rVV10 single point of a slab in our DFT code, 3 runs (80 to 88 atoms): 144 to 377 s each on 16 vCPUs (Intel Xeon)."]}